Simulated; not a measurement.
{"formula": "Ba9SrTi10O30", "space_group": "P4", "property": "a calculation that gave no result", "of": "the electronic and static permittivities, Born charges and optical vibrations at Γ", "method": {"name": "the dielectric response, starting from the crystal as relaxed in r²SCANh", "program": "our DFT code", "in_general": "Perturbation theory gives the electronic permittivity and Born charges, without dispersion corrections. Where it can't take the ground state's functional, the crystal is relaxed in another. Harmonic vibrations give the ions' part. Against measurements, r²SCAN's electronic permittivity was typically 5% off (HSE06's 2%), at worst 31% high or 66% low, and the top frequency 3%. Across 120 crystals, r²SCAN's static permittivity was typically 4% off below 20, and 21% above. Our DFT code gives the electrons' response and force constants. A repeat uses VASP. Our own scripts take slopes where VASP gives only forces or Berry phases, impose symmetry and sum rules, find the modes, and apply Gonze and Lee's formulas.", "caveats": ["The real crystal has Ba and Sr at random. This is an ordered model of it, in a supercell of ten formula units."]}, "notes": ["Its times may leave out other runs that it had begun."], "structure": {"cell": {"a": 8.843, "c": 8.168}, "sites": [["Ba", "1a", 0, 0, 0], ["Ba", "4d", 0.1995, 0.4008, -0.0005], ["Ba", "4d", 0.1997, 0.4005, 0.5], ["Sr", "1a", 0, 0, 0.4921], ["Ti", "1b", 0.5, 0.5, 0.2411], ["Ti", "1b", 0.5, 0.5, 0.7404], ["Ti", "4d", 0.0998, 0.7013, 0.2424], ["Ti", "4d", 0.0992, 0.7023, 0.7391], ["O", "1b", 0.5, 0.5, 0.0184], ["O", "1b", 0.5, 0.5, 0.5182], ["O", "2c", 0, 0.5, 0.2616], ["O", "2c", 0, 0.5, 0.7578], ["O", "4d", 0.0986, 0.1975, 0.2641], ["O", "4d", 0.0991, 0.1988, 0.7592], ["O", "4d", 0.0995, 0.7012, 0.0197], ["O", "4d", 0.0988, 0.7052, 0.5173], ["O", "4d", 0.3003, 0.6011, 0.2607], ["O", "4d", 0.3, 0.6011, 0.7594]], "relaxed_in": "r²SCANh", "starting_structure": "a guess, made by putting Sr on some of the Ba sites of a supercell of BaTiO3"}, "notes_on_the_results": {"notes": ["It was stopped before it finished."]}, "run_times": {"this_calculation": ["Our DFT code, r²SCANh DFPT Γ-point phonons with their ground state, unfinished (50 atoms, 8 k-points): 5.5 h on 16 vCPUs (Intel Xeon)."]}}